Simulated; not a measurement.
{"formula": "Ba3Ga2As4", "space_group": "C2/c", "property": "effective masses", "method": {"name": "r²SCAN+rVV10 without spin–orbit coupling or phonons, as the bare bands' conductivity masses, averaged over each edge's carriers at 300 K", "program": "The DFT code and BoltzTraP2 26.3.1", "known_error": "In our tests against HSE06 with spin–orbit coupling, r²SCAN's mean masses were 8% off for the electrons of 12 semiconductors and 13% off for the holes of nine, which were mostly too light."}, "notes": ["A carrier's mass is the harmonic mean over directions.", "The distance to the next band is the least at one k-point, among the states within 0.1 eV of the edge.", "Coordinates of k are in the reciprocal axes of the conventional cell.", "The remaining notes are on the crystal's structure and ground state.", "The gap in r²SCAN+rVV10 is typically 20 to 30% too narrow, by our tests."], "values": {"electron_mass_mₑ": 0.49, "electron_masses_by_direction_mₑ": {"along b": 0.29, "normal to the ab plane": 0.45, "along a": 2.1}, "electron_density_of_states_mass_mₑ": 0.97, "effective_density_of_conduction_states_at_300_K_per_cm3": 2.4e+19, "conduction_bottom_at": "near k = (0.45, 0, 0.01)", "distance_to_the_next_conduction_band_eV": 0.08, "hole_mass_mₑ": 0.42, "hole_masses_by_direction_mₑ": {"at 12° from the normal to the ab plane": 0.17, "along b": 1.2, "at 12° from a": 1.9}, "hole_density_of_states_mass_mₑ": 0.65, "effective_density_of_valence_states_at_300_K_per_cm3": 1.3e+19, "valence_top_at": "Γ", "distance_to_the_next_valence_band_eV": 0.2}, "structure": {"cell": {"a": 13.88, "b": 10.774, "c": 7.183, "beta": 94.09}, "sites": [["Ba", "4e", 0, 0.1028, 0.25], ["Ba", "8f", 0.131, 0.3743, 0.5767], ["Ga", "8f", 0.203, 0.1206, 0.9343], ["As", "8f", 0.1205, 0.3174, 0.0319], ["As", "8f", 0.1628, 0.0771, 0.596]], "relaxed_in": "r²SCAN+rVV10", "starting_structure": "a guess, made by putting other elements into another crystal's structure, and relaxing or resizing it with learned potentials"}, "ground_state": {"method": "r²SCAN+rVV10", "program": "dft", "energy_above_hull_meV_per_atom": 12, "magnetic_order": "none"}, "run_times": {"this_property": ["r²SCAN+rVV10 single point with band energies, 6 runs (18 atoms, 24 k-points): from 18 s (bands at 33 k-points) to 64 s (bands at 263 k-points) on 16 vCPUs (AMD EPYC), summing to 5.0 min.", "r²SCAN+rVV10 single point with band energies (18 atoms, 24 k-points, bands at 1 k-point): 17 s on 4 vCPUs (AMD EPYC).", "BoltzTraP2, band interpolation and Boltzmann transport (18 atoms, 7 bands, 747 irreducible k-points): 23 s on 4 vCPUs (AMD EPYC).", "Together these used 82 vCPU-minutes."]}}